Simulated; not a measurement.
{"material": "Fm-3m GeTe(100) on F-43m GaP(110)", "family": "junctions of semiconductors and insulators", "design": {"substrate": "GaP", "film": "GeTe Fm-3m", "fit": 1}, "method": "One abrupt interface between two stoichiometric slabs in vacuum, at 0 K, with the film strained to the substrate. Each crystal was relaxed beforehand in r²SCAN+rVV10 in VASP. The learned potential PET-MAD ranked its faces and endings, and with D3 chose the arrangement, and but for a ferromagnet set the film's thinning and inner displacements and each slab's far face, which DFT holds as they are. r²SCAN+rVV10 in our DFT code (PAW, 480 eV, dipole correction) relaxed up to 6 Å on each side of the interface, and the same atoms of each slab alone, for up to three pairs of endings. The values are those of the pair with the highest work of separation less what its two cuts cost in the potential. Band edges are those of the unstrained bulk crystals in HSE06, plus any spin–orbit shift from r²SCAN in VASP, lined up by the atoms' potentials in each slab's middle, and followed to the interface along any field there.", "check_against_measurements": {"summary": "The valence offsets were compared with published measurements on 103 pairs, whatever face was measured, and the conduction offsets on 40, many of them derived from measured gaps. They were 0.91 and 0.93 eV off (root mean square). Half of the valence offsets were within 0.38 eV, but 19 missed by over 1 eV, and the worst by 3.9 eV. Sorted afterwards, those with a face that is said to be made neutral by a partly filled plane, or with a warning of a field, did no better than predicting no change, and those with a gap of over 6 eV were about 1.2 eV off. The work and the dipole are unchecked. About a fifth of the library was added after this comparison: most of its magnets, ordered alloys and semimetals, every crystal of over 24 atoms, and those with Pr, Nd or a noble gas.", "properties": {"valence offset": {"bar": "missed, with a mean error in a change of 0.92 eV, against a bar of 0.35 and 1.76 for predicting no change", "least_change_taken_as_resolved": "0.95 eV"}, "conduction offset": {"bar": "missed, with a mean error in a change of 0.70 eV, against a bar of 0.35 and 1.42 for predicting no change", "least_change_taken_as_resolved": "0.95 eV"}}}, "warnings": ["Spin–orbit coupling may close or invert GeTe's gap, which these edges don't allow for, so they may be out by a few tenths of an eV.", "Nothing tests whether the two crystals would react, or whether this interface could be grown. Other faces, endings or oxygen contents can give very different values."], "caution": "Some of these results are doubtful; see the notes after them.", "substrate": {"formula": "GaP", "space_group": "F-43m", "lattice_lengths_A": [5.434, 5.434, 5.434], "face": "(110)", "cells_in_the_ending": 1, "outer_planes_before_relaxing": "GaP, GaP at 1.9 Å", "hse06_gap_eV": 2.21, "spin_orbit_coupling_included": true, "bare_ionisation_energy_eV": 5.75, "bare_electron_affinity_eV": 3.53}, "film": {"formula": "GeTe", "space_group": "Fm-3m", "lattice_lengths_A": [5.945, 5.945, 5.945], "face": "(100)", "cells_in_the_ending": 1, "outer_planes_before_relaxing": "GeTe, GeTe at 3.0 Å", "hse06_gap_eV": 0.28, "spin_orbit_coupling_included": true, "bare_ionisation_energy_eV": 4.28, "bare_electron_affinity_eV": 4.0}, "fit": "6 cells of GeTe(100) on 5 of GaP(110), with [01-3] along [1-11], in 104.4 Å² and 196 atoms; the film is strained by +2.2% and −3.6% in the plane and +0.2% along its normal", "values": {"valence_offset_eV": 1.06, "conduction_offset_eV": -0.87, "work_of_separation_J_per_m2": 0.69, "shortest_distance_across_A": 2.42, "interface_dipole_eV": -0.41, "alignment": "straddling (type I), with the lower conduction edge in GeTe and the higher valence edge in GeTe"}, "standard_errors": {}, "definitions": {"valence_offset_eV": "The film's valence edge less the substrate's.", "conduction_offset_eV": "The film's conduction edge less the substrate's.", "work_of_separation_J_per_m2": "The energy to part the interface into two relaxed slabs, with the film still strained.", "shortest_distance_across_A": "The shortest distance between an atom of the substrate and one of the film.", "interface_dipole_eV": "How far joining raises the film's levels against the substrate's, from where a common vacuum level puts them."}, "search": ["the learned potential PET-MAD, with D3's dispersion, relaxed 32 placings, and has a work of separation of 0.61 J/m² for this one", "GaP ends, before relaxing and in one cell of its face, in GaP, GaP at 1.9 Å", "GeTe ends, before relaxing and in one cell of its face, in GeTe, GeTe at 3.0 Å"], "other_endings": [], "bonding": "shortest distance across 2.42 Å (Ge–P, the film's atom first); contacts within 1.17 times their covalent radii and 0.7 Å of both atoms' shortest: Ge–P 4.8 per nm² at 2.42–2.57 Å, Ge–Ga 1.9 per nm² at 2.47–2.66 Å, Te–Ga 1.9 per nm² at 2.66 Å", "structure": {"cell_A": [[-7.685, 5.434, 0.0], [-3.843, -10.869, 0.0], [0.0, 0.0, 56.0]], "symbols": "Ga P Ga P Ga P Ga P Ga P Ga P Ga P Ga P Ga P Ga P Ga P Ga P Ga P Ga P Ga P Ga P Ga P Ga P Ga P Ga P Ga P Ga P Ga P Ga P Ga P Ga P Ga P Ga P Ga P Ga P Ga P Ga P Ga P Ga P Ga P Ga P Ga P Ga P Ga P Ga P Ga P Ga P Ga P Ga P Ga P Ga P Ga P Ga P Ga P Ga P Ge Te Ge Te Ge Te Ge Te Ge Te Ge Te Ge Te Ge Te Ge Te Ge Te Ge Te Ge Te Ge Te Ge Te Ge Te Ge Te Ge Te Ge Te Ge Te Ge Te Ge Te Ge Te Ge Te Ge Te Ge Te Ge Te Ge Te Ge Te Ge Te Ge Te Ge Te Ge Te Ge Te Ge Te Ge Te Ge Te Ge Te Ge Te Ge Te Ge Te Ge Te Ge Te Ge Te Ge Te Ge Te Ge Te Ge Te Ge Te", "substrate_atoms": 100, "positions_from_the_learned_potential_A": [[-5.77, -3.1, 7.81], [-7.69, -4.23, 7.21], [-7.69, -5.43, 9.26], [-5.77, -1.36, 9.35], [-5.76, -2.73, 11.28], [-7.69, -4.1, 11.24], [-7.69, -5.43, 13.18], [-5.76, -1.36, 13.18], [-5.76, -2.72, 15.1], [-7.69, -4.08, 15.1], [-7.69, -5.43, 17.02], [-5.76, -1.36, 17.02], [-5.76, -2.72, 18.94], [-7.69, -4.08, 18.94], [-7.68, -5.45, 20.82], [-5.76, -1.33, 20.81], [-5.76, -2.71, 22.67], [-7.7, -4.02, 22.69], [-7.55, -5.35, 24.58], [-5.82, -1.49, 24.68], [-5.77, 2.34, 7.81], [-7.69, 1.2, 7.21], [-7.69, 0.0, 9.26], [-9.61, -6.79, 9.35], [-5.76, 2.7, 11.28], [-7.69, 1.34, 11.24], [-7.69, 0.0, 13.18], [-5.76, 4.08, 13.18], [-5.76, 2.72, 15.1], [-7.69, 1.36, 15.1], [-7.69, 0.0, 17.02], [-5.76, 4.08, 17.02], [-5.76, 2.72, 18.94], [-7.69, 1.36, 18.94], [-7.69, -0.0, 20.84], [-9.61, -6.77, 20.81], [-5.68, 2.76, 22.69], [-7.65, 1.44, 22.72], [-7.65, -0.08, 24.43], [-9.48, -6.75, 24.57], [-1.93, -3.1, 7.81], [-3.85, -4.23, 7.21], [-3.84, -5.43, 9.26], [-1.92, -1.36, 9.35], [-1.92, -2.73, 11.28], [-3.84, -4.1, 11.24], [-3.84, -5.43, 13.18], [-1.92, -1.36, 13.18], [-1.92, -2.72, 15.1], [-3.84, -4.08, 15.1], [-3.84, -5.43, 17.02], [-1.92, -1.36, 17.02], [-1.92, -2.72, 18.94], [-3.84, -4.08, 18.94], [-3.86, -5.46, 20.85], [-1.9, -1.36, 20.89], [-1.97, -2.76, 22.8], [-3.88, -4.1, 22.76], [-3.86, -5.44, 24.68], [-1.91, -1.53, 24.77], [-5.77, -8.53, 7.81], [-3.85, 1.2, 7.21], [-3.84, 0.0, 9.26], [-5.77, -6.79, 9.35], [-5.76, -8.17, 11.28], [-3.84, 1.34, 11.24], [-3.84, 0.0, 13.18], [-5.76, -6.79, 13.18], [-5.76, -8.15, 15.1], [-3.84, 1.36, 15.1], [-3.84, 0.0, 17.02], [-5.76, -6.79, 17.02], [-5.76, -8.15, 18.94], [-3.84, 1.36, 18.94], [-3.82, -0.01, 20.84], [-5.78, -6.83, 20.9], [-5.8, -8.22, 22.84], [-3.86, 1.28, 22.79], [-3.79, -0.14, 24.67], [-5.75, -6.84, 24.75], [-9.61, -3.1, 7.81], [-3.85, -9.67, 7.21], [-3.84, -10.87, 9.26], [-9.61, -1.36, 9.35], [-9.61, -2.73, 11.28], [-3.84, -9.53, 11.24], [0.0, 0.0, 13.18], [-9.61, -1.36, 13.18], [-9.61, -2.72, 15.1], [-3.84, -9.51, 15.1], [0.0, 0.0, 17.02], [-9.61, -1.36, 17.02], [-9.61, -2.72, 18.94], [-3.84, -9.51, 18.94], [-3.84, -10.83, 20.9], [-9.62, -1.37, 20.91], [-9.62, -2.67, 22.9], [-3.84, -9.51, 22.88], [-7.67, 5.33, 24.73], [-9.57, -1.25, 24.93], [-3.36, 0.09, 48.59], [-0.78, -0.85, 48.79], [-0.55, -0.84, 45.92], [-3.63, 0.07, 45.81], [-3.52, 0.07, 42.8], [-0.64, -0.83, 42.8], [-0.64, -0.83, 39.83], [-3.52, 0.07, 39.83], [-3.52, 0.07, 36.85], [-0.64, -0.83, 36.85], [-0.64, -0.83, 33.87], [-3.52, 0.07, 33.87], [-3.78, 0.05, 31.06], [-0.66, -0.82, 30.97], [-0.33, -0.07, 27.16], [-3.8, 1.24, 26.94], [-5.28, -5.35, 48.59], [-2.7, -6.28, 48.79], [-2.47, -6.27, 45.92], [-5.55, -5.37, 45.81], [-5.45, -5.36, 42.8], [-2.56, -6.27, 42.8], [-2.56, -6.27, 39.83], [-5.45, -5.36, 39.83], [-5.45, -5.36, 36.85], [-2.56, -6.27, 36.85], [-2.56, -6.27, 33.87], [-5.45, -5.36, 33.87], [-5.73, -5.36, 31.05], [-2.49, -6.29, 30.92], [-9.56, -0.95, 27.49], [-4.37, -4.3, 27.0], [-7.2, -1.72, 48.59], [-4.63, -2.66, 48.79], [-4.39, -2.65, 45.92], [-7.48, -1.75, 45.81], [-7.37, -1.74, 42.8], [-4.48, -2.65, 42.8], [-4.48, -2.65, 39.83], [-7.37, -1.74, 39.83], [-7.37, -1.74, 36.85], [-4.48, -2.65, 36.85], [-4.48, -2.65, 33.87], [-7.37, -1.74, 33.87], [-7.6, -1.83, 30.94], [-4.41, -2.63, 30.86], [-2.4, -1.78, 27.26], [-7.09, -1.76, 28.09], [-1.44, -3.54, 48.59], [-6.55, 0.96, 48.79], [-6.31, 0.98, 45.92], [-1.71, -3.56, 45.81], [-1.6, -3.55, 42.8], [-6.41, 0.98, 42.8], [-6.41, 0.98, 39.83], [-1.6, -3.55, 39.83], [-1.6, -3.55, 36.85], [-6.41, 0.98, 36.85], [-6.41, 0.98, 33.87], [-1.6, -3.55, 33.87], [-1.8, -3.53, 30.79], [-6.36, 0.94, 31.0], [-6.11, 2.41, 26.21], [-8.53, 1.68, 28.14], [-5.28, 3.71, 48.59], [-6.55, -8.09, 48.79], [-6.31, -8.08, 45.92], [-5.55, 3.69, 45.81], [-5.45, 3.69, 42.8], [-6.41, -8.08, 42.8], [-6.41, -8.08, 39.83], [-5.45, 3.69, 39.83], [-5.45, 3.69, 36.85], [-6.41, -8.08, 36.85], [-6.41, -8.08, 33.87], [-5.45, 3.69, 33.87], [-5.8, 3.69, 30.77], [-6.45, -8.03, 30.94], [-6.14, -7.24, 27.14], [-9.53, -6.48, 28.0], [-3.36, -8.97, 48.59], [-8.47, -4.47, 48.79], [-8.23, -4.46, 45.92], [-3.63, -8.99, 45.81], [-3.52, -8.99, 42.8], [-8.33, -4.46, 42.8], [-8.33, -4.46, 39.83], [-3.52, -8.99, 39.83], [-3.52, -8.99, 36.85], [-8.33, -4.46, 36.85], [-8.33, -4.46, 33.87], [-3.52, -8.99, 33.87], [-3.87, -8.88, 30.82], [-8.32, -4.48, 31.0], [-6.61, -3.35, 26.07], [-3.85, -8.51, 28.0]], "relaxed_positions_A": [[-5.77, -3.1, 7.81], [-7.69, -4.23, 7.21], [-7.69, -5.43, 9.26], [-5.77, -1.36, 9.35], [-5.76, -2.73, 11.28], [-7.69, -4.1, 11.24], [-7.69, -5.43, 13.18], [-5.76, -1.36, 13.18], [-5.76, -2.72, 15.1], [-7.69, -4.08, 15.1], [-7.69, -5.43, 17.02], [-5.76, -1.36, 17.02], [-5.76, -2.72, 18.94], [-7.69, -4.08, 18.94], [-7.68, -5.45, 20.83], [-5.76, -1.33, 20.82], [-5.77, -2.71, 22.69], [-7.7, -4.04, 22.7], [-7.59, -5.35, 24.62], [-5.82, -1.51, 24.72], [-5.77, 2.34, 7.81], [-7.69, 1.2, 7.21], [-7.69, 0.0, 9.26], [-9.61, -6.79, 9.35], [-5.76, 2.7, 11.28], [-7.69, 1.34, 11.24], [-7.69, 0.0, 13.18], [-5.76, 4.08, 13.18], [-5.76, 2.72, 15.1], [-7.69, 1.36, 15.1], [-7.69, 0.0, 17.02], [-5.76, 4.08, 17.02], [-5.76, 2.72, 18.94], [-7.69, 1.36, 18.94], [-7.7, -0.01, 20.85], [-9.61, -6.78, 20.82], [-5.69, 2.75, 22.72], [-7.65, 1.42, 22.74], [-7.66, -0.12, 24.44], [-9.51, -6.75, 24.6], [-1.93, -3.1, 7.81], [-3.85, -4.23, 7.21], [-3.84, -5.43, 9.26], [-1.92, -1.36, 9.35], [-1.92, -2.73, 11.28], [-3.84, -4.1, 11.24], [-3.84, -5.43, 13.18], [-1.92, -1.36, 13.18], [-1.92, -2.72, 15.1], [-3.84, -4.08, 15.1], [-3.84, -5.43, 17.02], [-1.92, -1.36, 17.02], [-1.92, -2.72, 18.94], [-3.84, -4.08, 18.94], [-3.87, -5.46, 20.86], [-1.91, -1.37, 20.89], [-1.97, -2.77, 22.8], [-3.89, -4.11, 22.77], [-3.88, -5.46, 24.7], [-1.92, -1.54, 24.78], [-5.77, -8.53, 7.81], [-3.85, 1.2, 7.21], [-3.84, 0.0, 9.26], [-5.77, -6.79, 9.35], [-5.76, -8.17, 11.28], [-3.84, 1.34, 11.24], [-3.84, 0.0, 13.18], [-5.76, -6.79, 13.18], [-5.76, -8.15, 15.1], [-3.84, 1.36, 15.1], [-3.84, 0.0, 17.02], [-5.76, -6.79, 17.02], [-5.76, -8.15, 18.94], [-3.84, 1.36, 18.94], [-3.82, -0.01, 20.85], [-5.78, -6.84, 20.91], [-5.8, -8.22, 22.86], [-3.87, 1.27, 22.81], [-3.8, -0.15, 24.7], [-5.78, -6.85, 24.77], [-9.61, -3.1, 7.81], [-3.85, -9.67, 7.21], [-3.84, -10.87, 9.26], [-9.61, -1.36, 9.35], [-9.61, -2.73, 11.28], [-3.84, -9.53, 11.24], [0.0, 0.0, 13.18], [-9.61, -1.36, 13.18], [-9.61, -2.72, 15.1], [-3.84, -9.51, 15.1], [0.0, 0.0, 17.02], [-9.61, -1.36, 17.02], [-9.61, -2.72, 18.94], [-3.84, -9.51, 18.94], [-3.84, -10.84, 20.91], [-9.62, -1.37, 20.91], [-9.62, -2.68, 22.9], [-3.84, -9.52, 22.9], [-7.69, 5.34, 24.78], [-9.59, -1.28, 24.95], [-3.3, 0.12, 48.6], [-0.72, -0.82, 48.8], [-0.49, -0.81, 45.94], [-3.57, 0.1, 45.83], [-3.47, 0.1, 42.82], [-0.58, -0.8, 42.82], [-0.58, -0.8, 39.84], [-3.47, 0.1, 39.84], [-3.47, 0.1, 36.86], [-0.58, -0.8, 36.86], [-0.58, -0.8, 33.88], [-3.47, 0.1, 33.88], [-3.73, 0.09, 31.07], [-0.66, -0.77, 30.96], [-0.38, -0.07, 27.21], [-3.78, 1.24, 26.96], [-5.22, -5.32, 48.6], [-2.65, -6.25, 48.8], [-2.41, -6.24, 45.94], [-5.5, -5.34, 45.83], [-5.39, -5.33, 42.82], [-2.5, -6.24, 42.82], [-2.5, -6.24, 39.84], [-5.39, -5.33, 39.84], [-5.39, -5.33, 36.86], [-2.5, -6.24, 36.86], [-2.5, -6.24, 33.88], [-5.39, -5.33, 33.88], [-5.67, -5.32, 31.07], [-2.49, -6.24, 30.94], [-9.57, -0.87, 27.48], [-4.42, -4.34, 27.05], [-7.14, -1.69, 48.6], [-4.57, -2.63, 48.8], [-4.33, -2.62, 45.94], [-7.42, -1.72, 45.83], [-7.31, -1.71, 42.82], [-4.43, -2.62, 42.82], [-4.43, -2.62, 39.84], [-7.31, -1.71, 39.84], [-7.31, -1.71, 36.86], [-4.43, -2.62, 36.86], [-4.43, -2.62, 33.88], [-7.31, -1.71, 33.88], [-7.55, -1.77, 30.89], [-4.39, -2.61, 30.87], [-2.48, -1.81, 27.22], [-7.05, -1.63, 28.05], [-1.38, -3.51, 48.6], [-6.49, 0.99, 48.8], [-6.25, 1.01, 45.94], [-1.65, -3.53, 45.83], [-1.54, -3.52, 42.82], [-6.35, 1.01, 42.82], [-6.35, 1.01, 39.84], [-1.54, -3.52, 39.84], [-1.54, -3.52, 36.86], [-6.35, 1.01, 36.86], [-6.35, 1.01, 33.88], [-1.54, -3.52, 33.88], [-1.73, -3.49, 30.74], [-6.34, 0.99, 30.98], [-6.11, 2.41, 26.26], [-8.52, 1.73, 28.09], [-5.22, 3.74, 48.6], [-6.49, -8.06, 48.8], [-6.25, -8.05, 45.94], [-5.5, 3.72, 45.83], [-5.39, 3.72, 42.82], [-6.35, -8.05, 42.82], [-6.35, -8.05, 39.84], [-5.39, 3.72, 39.84], [-5.39, 3.72, 36.86], [-6.35, -8.05, 36.86], [-6.35, -8.05, 33.88], [-5.39, 3.72, 33.88], [-5.75, 3.76, 30.72], [-6.43, -8.0, 30.94], [-6.14, -7.22, 27.18], [-9.49, -6.42, 27.99], [-3.3, -8.94, 48.6], [-8.41, -4.44, 48.8], [-8.17, -4.43, 45.94], [-3.57, -8.96, 45.83], [-3.47, -8.96, 42.82], [-8.27, -4.43, 42.82], [-8.27, -4.43, 39.84], [-3.47, -8.96, 39.84], [-3.47, -8.96, 36.86], [-8.27, -4.43, 36.86], [-8.27, -4.43, 33.88], [-3.47, -8.96, 33.88], [-3.82, -8.84, 30.75], [-8.29, -4.45, 30.99], [-6.66, -3.36, 26.12], [-3.81, -8.48, 27.97]], "largest_force_eV_per_A": 0.026}, "notes_on_the_results": {"known_limit": "The crystals have begun to react or mix, which the values include, where atoms have lost at least half of their shortest bonds to their own crystal and are bonded to the other: 1 Ge of GeTe (from Te to P). Our DFT code often warns that a k-mesh, which is shifted off Γ, lacks the crystal's symmetry. For 107 bulk crystals with that warning, the HSE06 gaps were within 0.1 eV of VASP's. Its effect on the slabs is untested.", "warnings": ["Alone, the slab of GeTe has states deep in its gap, as a face that isn't fully reconstructed does. Its bare levels, the dipole and the work may therefore be far from a real surface's.", "The joined cell has next to no gap in r²SCAN, so the offsets depend on how the states there are filled.", "The interface has rearranged, moving an atom of Ge in GeTe by 2.6 Å. The work includes that, and another search could end elsewhere."]}, "run_times": ["structure search with the learned potential PET-MAD and D3 (196 atoms): 314 s on 16 vCPUs (Intel Xeon).", "r²SCAN+rVV10 potentials and edges of a bulk crystal in our DFT code, 2 runs (2 atoms): 3 s each on 16 vCPUs (AMD EPYC).", "HSE06 band edges of a bulk crystal in our DFT code, 2 runs (2 atoms): 5 to 8 s each on 16 vCPUs (AMD EPYC, Intel Xeon).", "r²SCAN+rVV10 relaxation of a slab in our DFT code, 3 runs (96 to 196 atoms): 61 to 535 s each on 16 vCPUs (AMD EPYC).", "r²SCAN+rVV10 single point of a slab in our DFT code (196 atoms): 287 s on 60 vCPUs (AMD EPYC).", "r²SCAN+rVV10 single point of a slab in our DFT code, 2 runs (96 to 100 atoms): 99 to 229 s each on 16 vCPUs (AMD EPYC, Intel Xeon)."]}